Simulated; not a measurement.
{"material": "F-43m BeTe(110) on Fm-3m Mg₂Ge(111)", "family": "junctions of semiconductors and insulators", "design": {"substrate": "Mg2Ge", "film": "BeTe", "fit": 1}, "method": "One abrupt interface between two stoichiometric slabs in vacuum, at 0 K, with the film strained to the substrate. Indices are on the axes of each space group's standard setting. Each crystal was relaxed beforehand in r²SCAN+rVV10 in VASP. The learned potential PET-MAD ranked its faces and endings, and with D3 chose the arrangement, and but for magnetic metals and some other magnets set the film's thinning and inner displacements and each slab's far face, which DFT holds as they are. r²SCAN+rVV10 in our DFT code (PAW, 480 eV, dipole correction) relaxed up to 6 Å on each side of the interface, and the same atoms of each slab alone, for up to three pairs of endings. The values are those of the pair with the highest work of separation less the cost of its two cuts, which is the potential's less what the bare slabs gain in DFT. Band edges are those of the unstrained bulk crystals in HSE06, plus any spin–orbit shift from r²SCAN in VASP, lined up by the atoms' potentials in each slab's middle, and followed to the interface along any field there.", "check_against_measurements": {"summary": "The valence offsets were compared with published measurements on 103 pairs, whatever face was measured, and the conduction offsets on 40, many of them derived from measured gaps. They were 0.91 and 0.93 eV off (root mean square). Half of the valence offsets were within 0.38 eV, but 19 missed by over 1 eV, and the worst by 3.9 eV. Sorted afterwards, those with a face that is said to be made neutral by a partly filled plane, or with a warning of a field, did no better than predicting no change, and those with a gap of over 6 eV were about 1.2 eV off. The work and the dipole are unchecked. About a fifth of the library was added after this comparison: most of its magnets, ordered alloys and semimetals, every crystal of over 24 atoms, and those with Pr, Nd or a noble gas.", "properties": {"valence offset": {"bar": "missed, with a mean error in a change of 0.92 eV, against a bar of 0.35 and 1.76 for predicting no change", "least_change_taken_as_resolved": "0.95 eV"}, "conduction offset": {"bar": "missed, with a mean error in a change of 0.70 eV, against a bar of 0.35 and 1.42 for predicting no change", "least_change_taken_as_resolved": "0.95 eV"}}}, "known_limit": "Our DFT code often warns that a k-mesh, which is shifted off Γ, lacks the crystal's symmetry. For 107 bulk crystals with that warning, the HSE06 gaps were within 0.1 eV of VASP's. Its effect on the slabs is untested.", "warnings": ["Nothing tests how far the two crystals would react in time, or whether this interface could be grown. Other faces, endings or oxygen contents can give very different values."], "substrate": {"formula": "Mg2Ge", "space_group": "Fm-3m", "lattice_lengths_A": [6.343, 6.343, 6.343], "face": "(111)", "cells_in_the_ending": 1, "outer_planes_before_relaxing": "Mg, Ge at 0.9 Å, Mg at 1.8 Å", "on_the_relaxed_bare_face": "each element's outermost atom lies at a depth of 0.0 Å for Mg and 0.7 Å for Ge", "hse06_gap_eV": 0.42, "r2scan_rvv10_gap_without_spin_orbit_coupling_eV": 0.39, "spin_orbit_coupling_included": true, "bare_ionisation_energy_eV": 3.28, "bare_electron_affinity_eV": 2.86}, "film": {"formula": "BeTe", "space_group": "F-43m", "lattice_lengths_A": [5.645, 5.645, 5.645], "face": "(110)", "cells_in_the_ending": 1, "outer_planes_before_relaxing": "BeTe, BeTe at 2.0 Å", "on_the_relaxed_bare_face": "each element's outermost atom lies at a depth of 0.0 Å for Te and 0.7 Å for Be", "note": "The lattice lengths are the unstrained crystal's, and the bare levels the strained film's.", "hse06_gap_eV": 2.38, "r2scan_rvv10_gap_without_spin_orbit_coupling_eV": 2.3, "spin_orbit_coupling_included": true, "bare_ionisation_energy_eV": 5.35, "bare_electron_affinity_eV": 2.97}, "fit": "4 cells of BeTe(110) on 5 of Mg₂Ge(111), with [1-10] along [1-21], in 87.1 Å² and 185 atoms; the film is strained by −0.7% and −2.7% in the plane and +0.8% along its normal", "values": {"valence_offset_eV": -1.99, "conduction_offset_eV": -0.03, "work_of_separation_J_per_m2": 0.33, "shortest_distance_across_A": 2.96, "interface_dipole_eV": 0.08, "alignment": "between types I and II, as the two conduction edges are nearly level"}, "standard_errors": {}, "definitions": {"valence_offset_eV": "The film's valence edge less the substrate's.", "conduction_offset_eV": "The film's conduction edge less the substrate's.", "work_of_separation_J_per_m2": "The energy to part the interface into two relaxed slabs, with the film still strained.", "shortest_distance_across_A": "The shortest distance between an atom of the substrate and one of the film.", "interface_dipole_eV": "How far joining raises the film's levels against the substrate's, from where a common vacuum level puts them."}, "search": ["the learned potential PET-MAD, with D3's dispersion, relaxed 32 placings, and has a work of separation of 0.56 J/m² for this one", "Mg₂Ge ends, before relaxing and in one cell of its face, in Mg, Ge at 0.9 Å, Mg at 1.8 Å", "BeTe ends, before relaxing and in one cell of its face, in BeTe, BeTe at 2.0 Å"], "other_endings": [], "bonding": "shortest distance across 2.96 Å (Te–Mg, the film's atom first); contacts within 1.17 times their covalent radii and 0.7 Å of both atoms' shortest: Te–Mg 3.4 per nm² at 2.96–3.26 Å", "structure": {"cell_A": [[0.0, 7.768, 0.0], [-11.212, -3.884, 0.0], [0.0, 0.0, 60.48]], "symbols": "Mg Ge Mg Mg Ge Mg Mg Ge Mg Mg Ge Mg Mg Ge Mg Mg Ge Mg Mg Ge Mg Mg Ge Mg Mg Ge Mg Mg Ge Mg Mg Ge Mg Mg Ge Mg Mg Ge Mg Mg Ge Mg Mg Ge Mg Mg Ge Mg Mg Ge Mg Mg Ge Mg Mg Ge Mg Mg Ge Mg Mg Ge Mg Mg Ge Mg Mg Ge Mg Mg Ge Mg Mg Ge Mg Mg Ge Mg Mg Ge Mg Mg Ge Mg Mg Ge Mg Mg Ge Mg Mg Ge Mg Mg Ge Mg Mg Ge Mg Mg Ge Mg Mg Ge Mg Be Te Be Te Be Te Be Te Be Te Be Te Be Te Be Te Be Te Be Te Be Te Be Te Be Te Be Te Be Te Be Te Be Te Be Te Be Te Be Te Be Te Be Te Be Te Be Te Be Te Be Te Be Te Be Te Be Te Be Te Be Te Be Te Be Te Be Te Be Te Be Te Be Te Be Te Be Te Be Te", "substrate_atoms": 105, "positions_from_the_learned_potential_A": [[-8.97, 2.59, 7.86], [-8.97, -0.0, 8.56], [-6.73, 1.3, 9.56], [-8.97, -0.0, 11.36], [-6.73, 1.29, 12.3], [-8.97, 2.59, 13.2], [-6.73, 1.29, 15.03], [-8.97, 2.59, 15.95], [-8.97, 0.0, 16.86], [-8.97, 2.59, 18.69], [-8.97, 0.0, 19.61], [-6.73, 1.29, 20.52], [-8.97, 0.0, 22.36], [-6.73, 1.29, 23.27], [-8.97, 2.59, 24.19], [-6.73, 1.29, 26.02], [-8.97, 2.59, 26.91], [-8.95, 0.0, 27.89], [-8.96, 2.58, 29.7], [-8.94, 0.02, 30.67], [-6.64, 1.32, 31.56], [-4.49, 2.59, 7.86], [-4.49, -0.0, 8.56], [-2.24, 1.3, 9.56], [-4.48, -0.0, 11.36], [-2.24, 1.29, 12.3], [-4.48, 2.59, 13.2], [-2.24, 1.29, 15.03], [-4.48, 2.59, 15.95], [-4.48, 0.0, 16.86], [-4.48, 2.59, 18.69], [-4.48, 0.0, 19.61], [-2.24, 1.29, 20.52], [-4.48, 0.0, 22.36], [-2.24, 1.29, 23.27], [-4.48, 2.59, 24.19], [-2.24, 1.29, 26.02], [-4.49, 2.6, 26.91], [-4.48, -0.0, 27.86], [-4.51, 2.6, 29.69], [-4.46, 0.0, 30.57], [-2.22, 1.29, 31.36], [-6.73, -1.29, 7.86], [-6.73, 3.88, 8.56], [-4.48, 5.18, 9.56], [-6.73, 3.88, 11.36], [-4.48, 5.18, 12.3], [-6.73, -1.29, 13.2], [-4.48, 5.18, 15.03], [-6.73, -1.29, 15.95], [-6.73, 3.88, 16.86], [-6.73, -1.29, 18.69], [-6.73, 3.88, 19.61], [-4.48, 5.18, 20.52], [-6.73, 3.88, 22.36], [-4.48, 5.18, 23.27], [-6.73, -1.29, 24.19], [-4.48, 5.18, 26.02], [-6.73, -1.3, 26.91], [-6.75, 3.89, 27.89], [-6.73, -1.28, 29.7], [-6.77, 3.89, 30.66], [-4.53, 5.2, 31.45], [-0.0, 2.59, 7.86], [-0.0, -0.0, 8.56], [-8.97, -2.59, 9.56], [-11.21, 3.88, 11.36], [-8.97, -2.59, 12.3], [-0.0, 2.59, 13.2], [-8.97, -2.59, 15.03], [-11.21, -1.29, 15.95], [0.0, 0.0, 16.86], [-11.21, -1.29, 18.69], [0.0, 0.0, 19.61], [-8.97, -2.59, 20.52], [0.0, 0.0, 22.36], [-8.97, -2.59, 23.27], [-11.21, -1.29, 24.19], [-8.97, -2.59, 26.02], [-11.21, -1.29, 26.91], [-0.0, 7.77, 27.86], [-11.2, -1.27, 29.69], [-0.01, -0.0, 30.56], [-9.02, -2.57, 31.47], [-2.24, 6.47, 7.86], [-2.24, 3.88, 8.56], [-11.21, 1.3, 9.56], [-2.24, 3.88, 11.36], [-11.21, 1.29, 12.3], [-2.24, 6.47, 13.2], [-0.0, 5.18, 15.03], [-2.24, 6.47, 15.95], [-2.24, 3.88, 16.86], [-2.24, 6.47, 18.69], [-2.24, 3.88, 19.61], [-0.0, 5.18, 20.52], [-2.24, 3.88, 22.36], [0.0, 5.18, 23.27], [-2.24, 6.47, 24.19], [0.0, 5.18, 26.02], [-2.24, 6.46, 26.9], [-2.24, 3.87, 27.89], [-2.24, 6.45, 29.67], [-2.25, 3.88, 30.68], [-0.01, 5.21, 31.51], [-6.64, -2.3, 51.96], [-7.78, -0.36, 52.62], [-9.01, -0.35, 50.51], [-4.85, 5.47, 50.42], [-6.24, 5.47, 48.42], [-7.66, -0.35, 48.45], [-9.03, -0.36, 46.44], [-4.85, 5.47, 46.44], [-6.22, 5.47, 44.42], [-7.65, -0.36, 44.42], [-9.03, -0.36, 42.41], [-4.85, 5.47, 42.41], [-6.22, 5.47, 40.4], [-7.65, -0.36, 40.4], [-9.03, -0.35, 38.44], [-4.83, 5.47, 38.38], [-6.23, 5.47, 36.4], [-7.61, -0.35, 36.42], [-9.34, -0.36, 34.85], [-4.91, 5.48, 34.3], [-1.04, 5.47, 51.96], [-2.17, -0.36, 52.62], [-3.41, -0.35, 50.51], [-10.45, 1.59, 50.42], [-0.63, 5.47, 48.42], [-2.05, -0.35, 48.45], [-3.42, -0.36, 46.44], [-10.45, 1.59, 46.44], [-0.62, 5.47, 44.42], [-2.04, -0.36, 44.42], [-3.42, -0.36, 42.41], [-10.45, 1.59, 42.41], [-0.62, 5.47, 40.4], [-2.04, -0.36, 40.4], [-3.42, -0.35, 38.44], [-10.46, 1.59, 38.38], [-0.63, 5.48, 36.37], [-2.02, -0.33, 36.41], [-3.77, -0.33, 34.86], [-10.51, 1.59, 34.31], [-6.64, 1.59, 51.96], [-7.78, 3.53, 52.62], [-9.01, 3.53, 50.51], [-4.85, 1.59, 50.42], [-6.24, 1.59, 48.42], [-7.66, 3.53, 48.45], [-9.03, 3.53, 46.44], [-4.85, 1.59, 46.44], [-6.22, 1.58, 44.42], [-7.65, 3.53, 44.42], [-9.03, 3.53, 42.41], [-4.85, 1.59, 42.41], [-6.22, 1.58, 40.4], [-7.65, 3.53, 40.4], [-9.03, 3.53, 38.44], [-4.84, 1.59, 38.38], [-6.2, 1.6, 36.38], [-7.64, 3.53, 36.41], [-9.35, 3.56, 34.82], [-4.96, 1.59, 34.24], [-1.04, 1.59, 51.96], [-2.17, 3.53, 52.62], [-3.41, 3.53, 50.51], [-10.45, -2.3, 50.42], [-0.63, 1.59, 48.42], [-2.05, 3.53, 48.45], [-3.42, 3.53, 46.44], [-10.45, -2.3, 46.44], [-0.62, 1.58, 44.42], [-2.04, 3.53, 44.42], [-3.42, 3.53, 42.41], [-10.45, -2.3, 42.41], [-0.62, 1.58, 40.4], [-2.04, 3.53, 40.4], [-3.41, 3.52, 38.43], [-10.43, -2.29, 38.38], [-0.57, 1.59, 36.38], [-2.02, 3.51, 36.39], [-3.76, 3.52, 34.83], [-10.52, -2.27, 34.21]], "relaxed_positions_A": [[-8.97, 2.59, 7.86], [-8.97, -0.0, 8.56], [-6.73, 1.3, 9.56], [-8.97, -0.0, 11.36], [-6.73, 1.29, 12.3], [-8.97, 2.59, 13.2], [-6.73, 1.29, 15.03], [-8.97, 2.59, 15.95], [-8.97, 0.0, 16.86], [-8.97, 2.59, 18.69], [-8.97, 0.0, 19.61], [-6.73, 1.29, 20.52], [-8.97, 0.0, 22.36], [-6.73, 1.29, 23.27], [-8.97, 2.59, 24.19], [-6.73, 1.29, 26.02], [-8.97, 2.58, 26.93], [-8.96, -0.01, 27.88], [-8.96, 2.56, 29.69], [-8.94, -0.0, 30.74], [-6.67, 1.3, 31.48], [-4.49, 2.59, 7.86], [-4.49, -0.0, 8.56], [-2.24, 1.3, 9.56], [-4.48, -0.0, 11.36], [-2.24, 1.29, 12.3], [-4.48, 2.59, 13.2], [-2.24, 1.29, 15.03], [-4.48, 2.59, 15.95], [-4.48, 0.0, 16.86], [-4.48, 2.59, 18.69], [-4.48, 0.0, 19.61], [-2.24, 1.29, 20.52], [-4.48, 0.0, 22.36], [-2.24, 1.29, 23.27], [-4.48, 2.59, 24.19], [-2.24, 1.29, 26.02], [-4.49, 2.59, 26.94], [-4.47, -0.01, 27.86], [-4.5, 2.57, 29.69], [-4.46, -0.01, 30.62], [-2.22, 1.26, 31.35], [-6.73, -1.29, 7.86], [-6.73, 3.88, 8.56], [-4.48, 5.18, 9.56], [-6.73, 3.88, 11.36], [-4.48, 5.18, 12.3], [-6.73, -1.29, 13.2], [-4.48, 5.18, 15.03], [-6.73, -1.29, 15.95], [-6.73, 3.88, 16.86], [-6.73, -1.29, 18.69], [-6.73, 3.88, 19.61], [-4.48, 5.18, 20.52], [-6.73, 3.88, 22.36], [-4.48, 5.18, 23.27], [-6.73, -1.29, 24.19], [-4.48, 5.18, 26.02], [-6.73, -1.3, 26.94], [-6.74, 3.88, 27.87], [-6.73, -1.29, 29.69], [-6.75, 3.86, 30.66], [-4.52, 5.18, 31.37], [-0.0, 2.59, 7.86], [-0.0, -0.0, 8.56], [-8.97, -2.59, 9.56], [-11.21, 3.88, 11.36], [-8.97, -2.59, 12.3], [0.0, 2.59, 13.2], [-8.97, -2.59, 15.03], [-11.21, -1.29, 15.95], [0.0, 0.0, 16.86], [-11.21, -1.29, 18.69], [0.0, 0.0, 19.61], [-8.97, -2.59, 20.52], [0.0, 0.0, 22.36], [-8.97, -2.59, 23.27], [-11.21, -1.29, 24.19], [-8.97, -2.59, 26.02], [-11.21, -1.29, 26.95], [0.0, 7.76, 27.86], [-11.2, -1.29, 29.7], [-0.0, -0.02, 30.59], [-8.98, -2.62, 31.37], [-2.24, 6.47, 7.86], [-2.24, 3.88, 8.56], [-11.21, 1.3, 9.56], [-2.24, 3.88, 11.36], [-11.21, 1.29, 12.3], [-2.24, 6.47, 13.2], [0.0, 5.18, 15.03], [-2.24, 6.47, 15.95], [-2.24, 3.88, 16.86], [-2.24, 6.47, 18.69], [-2.24, 3.88, 19.61], [0.0, 5.18, 20.52], [-2.24, 3.88, 22.36], [0.0, 5.18, 23.27], [-2.24, 6.47, 24.19], [0.0, 5.18, 26.02], [-2.24, 6.46, 26.92], [-2.25, 3.87, 27.88], [-2.24, 6.45, 29.66], [-2.26, 3.87, 30.72], [-0.02, 5.2, 31.44], [-6.64, -2.27, 51.98], [-7.77, -0.33, 52.64], [-9.01, -0.32, 50.53], [-4.84, 5.5, 50.43], [-6.23, 5.5, 48.43], [-7.65, -0.32, 48.46], [-9.02, -0.33, 46.45], [-4.84, 5.5, 46.45], [-6.22, 5.5, 44.44], [-7.64, -0.32, 44.44], [-9.02, -0.33, 42.43], [-4.84, 5.5, 42.43], [-6.22, 5.5, 40.42], [-7.64, -0.32, 40.42], [-9.02, -0.32, 38.42], [-4.84, 5.5, 38.4], [-6.22, 5.5, 36.39], [-7.63, -0.32, 36.4], [-9.29, -0.33, 34.71], [-4.94, 5.52, 34.3], [-1.03, 5.5, 51.98], [-2.16, -0.33, 52.64], [-3.4, -0.32, 50.53], [-10.45, 1.62, 50.43], [-0.62, 5.5, 48.43], [-2.05, -0.32, 48.46], [-3.41, -0.33, 46.45], [-10.45, 1.62, 46.45], [-0.61, 5.5, 44.44], [-2.04, -0.32, 44.44], [-3.41, -0.33, 42.43], [-10.45, 1.62, 42.43], [-0.61, 5.5, 40.42], [-2.04, -0.32, 40.42], [-3.42, -0.32, 38.42], [-10.46, 1.62, 38.4], [-0.62, 5.5, 36.36], [-2.03, -0.31, 36.41], [-3.75, -0.3, 34.79], [-10.52, 1.63, 34.3], [-6.64, 1.62, 51.98], [-7.77, 3.56, 52.64], [-9.01, 3.56, 50.53], [-4.84, 1.62, 50.43], [-6.23, 1.62, 48.43], [-7.65, 3.56, 48.46], [-9.02, 3.56, 46.45], [-4.84, 1.62, 46.45], [-6.22, 1.62, 44.44], [-7.64, 3.56, 44.44], [-9.02, 3.56, 42.43], [-4.84, 1.62, 42.43], [-6.22, 1.62, 40.42], [-7.64, 3.56, 40.42], [-9.03, 3.56, 38.43], [-4.84, 1.62, 38.4], [-6.19, 1.63, 36.37], [-7.64, 3.56, 36.42], [-9.35, 3.6, 34.8], [-4.98, 1.63, 34.24], [-1.03, 1.62, 51.98], [-2.16, 3.56, 52.64], [-3.4, 3.56, 50.53], [-10.45, -2.26, 50.43], [-0.62, 1.62, 48.43], [-2.05, 3.56, 48.46], [-3.41, 3.56, 46.45], [-10.45, -2.27, 46.45], [-0.61, 1.62, 44.44], [-2.04, 3.56, 44.44], [-3.41, 3.56, 42.43], [-10.45, -2.27, 42.43], [-0.61, 1.62, 40.42], [-2.04, 3.56, 40.42], [-3.41, 3.56, 38.41], [-10.45, -2.26, 38.41], [-0.58, 1.62, 36.37], [-2.03, 3.55, 36.39], [-3.71, 3.56, 34.72], [-10.57, -2.24, 34.23]], "largest_force_eV_per_A": 0.055}, "run_times": ["structure search with the learned potential PET-MAD and D3 (185 atoms): 277 s on 16 vCPUs (AMD EPYC).", "r²SCAN+rVV10 potentials and edges of a bulk crystal in our DFT code, 2 runs (2 to 3 atoms): 4 s each on 16 vCPUs (AMD EPYC).", "HSE06 band edges of a bulk crystal in our DFT code, 2 runs (2 to 3 atoms): 6 to 9 s each on 16 vCPUs (AMD EPYC, Intel Xeon).", "r²SCAN+rVV10 relaxation of a slab in our DFT code, 3 runs (80 to 185 atoms): 54 to 563 s each on 16 vCPUs (Intel Xeon).", "r²SCAN+rVV10 single point of a slab in our DFT code, 3 runs (80 to 185 atoms): 51 to 735 s each on 16 vCPUs (Intel Xeon)."]}